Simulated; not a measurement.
{"formula": "SrIrF6", "space_group": "P-1", "property": "effective masses", "method": {"name": "r²SCAN without spin–orbit coupling or phonons, as the bare bands' conductivity masses, averaged over each edge's carriers at 300 K", "program": "The DFT code and BoltzTraP2 26.3.1"}, "notes": ["A carrier's mass is the harmonic mean over directions.", "The distance to the next band is the least at one k-point, among the states within 0.1 eV of the edge.", "A density-of-states mass is that of one band with both spins which would hold as many carriers.", "Spin–orbit coupling on its heavy atoms can change the masses markedly.", "The moments are held in their order, which a real crystal may have lost at 300 K. Another order, even of nearly the same energy, can halve or double a heavy mass.", "Values are capped at 50 mₑ. A heavier mass is only rough, and the interpolation's noise can make it far too light.", "Coordinates of k are in the reciprocal axes of the conventional cell.", "The remaining notes are on the crystal's structure and ground state.", "With spin–orbit coupling a gap in r²SCAN is usually too narrow, so it needn't be nearer the real one than the gap without.", "The magnetic orders were compared without spin–orbit coupling, which is strong on Ir, and can change which is lowest.", "r²SCAN can choose the wrong magnetic order, or give one to a crystal that really has none."], "caution": "Some of these results are doubtful; see the notes after them.", "structure": {"cell": {"a": 4.599, "b": 4.791, "c": 4.821, "alpha": 97.49, "beta": 97.37, "gamma": 97.99}, "sites": [["Sr", "1a", 0, 0, 0], ["Ir", "1h", 0.5, 0.5, 0.5], ["F", "2i", 0.1553, 0.5602, 0.2567], ["F", "2i", 0.2589, 0.1587, 0.5621], ["F", "2i", 0.4436, 0.75, 0.8434]], "relaxed_in": "r²SCAN", "starting_structure": "a guess, made by putting other elements into another crystal's structure, and relaxing or resizing it with learned potentials"}, "values": {"electron_mass_mₑ": 13, "electron_masses_by_direction_mₑ": {"at 10° from the normal to the bc plane": 7.0, "at 15° from b": 15, "at 18° from the normal to the ab plane": "over 50"}, "electron_density_of_states_mass_mₑ": 7.5, "effective_density_of_conduction_states_at_300_K_per_cm3": 5.2e+20, "conduction_bottom_at": "zone-boundary point k = (0.5, −0.5, 0)", "distance_to_the_next_conduction_band_of_its_spin_eV": 2.85, "distance_to_the_conduction_bottom_of_the_other_spin_eV": 2.6, "hole_mass_mₑ": 24, "hole_masses_by_direction_mₑ": {"at 10° from the normal to the bc plane": 13, "at 19° from the normal to the ab plane": 37, "at 17° from b": 48}, "hole_density_of_states_mass_mₑ": 19, "effective_density_of_valence_states_at_300_K_per_cm3": 2e+21, "valence_top_at": "near k = (0, 0.33, 0.41)", "distance_to_the_next_valence_band_of_its_spin_eV": 0.0, "distance_to_the_valence_top_of_the_other_spin_eV": 0.25}, "ground_state": {"method": "r²SCAN", "program": "dft", "energy_above_hull_meV_per_atom": 0, "magnetic_order": "ferromagnetic", "kind_of_order_is_decided_in_this_method": false}, "notes_on_the_results": {"notes": ["Electrons, whose edge lies at the zone-boundary point k = (0.5, −0.5, 0): 6.95 mₑ at 10° from the normal to the bc plane, 15.0 at 15° from b and 50 at 18° from the normal to the ab plane, with a harmonic mean of 13.0. Their density-of-states mass, that of one band with both spins which would hold as many carriers as all their valleys do, is 7.54 mₑ. At the edge's own wavevector, the next band of its spin lies 2.99 eV higher. Among the states within 0.1 eV of the edge, that vertical distance falls to about 2.85 eV. The other spin's edge lies about 2.60 eV higher.", "The gap of these bands, 0.56 eV, is well under HSE06's, 2.14, so their edges may be other states than the real ones, or have other shapes.", "The remaining notes are on the crystal's structure and ground state.", "The crystal's relaxation began in space group R-3 with 8 atoms in the primitive cell, and didn't keep that symmetry.", "The magnetic order is undecided, since the lowest states are too close to rank with confidence.", "Without a U, the gap in r²SCAN of a compound with moments on an open d shell can be several times too narrow."], "on_the_method": {"known_error": "We have no test on magnets or on bands as narrow as its electrons' and holes', whose masses depend strongly on the functional, and whose real carriers often hop as small polarons."}}, "run_times": {"this_property": ["r²SCAN single point with band energies, 5 runs (8 atoms, 420 k-points, spin-polarised): from 14 s (bands at 271 k-points) to 16 s (bands at 233 k-points) on 16 vCPUs (AMD EPYC), summing to 74 s.", "BoltzTraP2, band interpolation and Boltzmann transport (8 atoms, 5 bands, 464 irreducible k-points): 11 s on 4 vCPUs (Intel Xeon).", "Together these used 20 vCPU-minutes."]}}